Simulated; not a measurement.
{"material": "P6₃mc PbI₂(0001) [4H polytype] on C2/c LaNbO₄(22-1)", "family": "junctions of semiconductors and insulators", "design": {"substrate": "LaNbO4", "film": "PbI2", "fit": 1}, "method": "One abrupt interface between two stoichiometric slabs in vacuum, at 0 K, with the film strained to the substrate. Indices are on the axes of each space group's standard setting. Each crystal was relaxed beforehand in r²SCAN+rVV10 in VASP. The learned potential PET-MAD ranked its faces and endings, and with D3 chose the arrangement, and but for magnetic metals and some other magnets set the film's thinning and inner displacements and each slab's far face, which DFT holds as they are. r²SCAN+rVV10 in our DFT code (PAW, 480 eV, dipole correction) relaxed up to 6 Å on each side of the interface, and the same atoms of each slab alone, for up to three pairs of endings. The values are those of the pair with the highest work of separation less the cost of its two cuts, which is the potential's less what the bare slabs gain in DFT. Band edges are those of the unstrained bulk crystals in HSE06, plus any spin–orbit shift, lined up by the atoms' potentials in each slab's middle, and followed to the interface along any field there. The spin–orbit shifts of PbI₂ are HSE06's own, on that build. They're how far the whole zone's edges move, against the mean potential, when the coupling is turned on. The spin–orbit shifts of LaNbO₄ are from r²SCAN in VASP.", "check_against_measurements": {"summary": "The valence offsets were compared with published measurements on 103 pairs, whatever face was measured, and the conduction offsets on 40, many of them derived from measured gaps. They were 0.91 and 0.93 eV off (root mean square). Half of the valence offsets were within 0.38 eV, but 19 missed by over 1 eV, and the worst by 3.9 eV. Sorted afterwards, those with a face that is said to be made neutral by a partly filled plane, or with a warning of a field, did no better than predicting no change, and those with a gap of over 6 eV were about 1.2 eV off. The work and the dipole are unchecked. About a fifth of the library was added after this comparison: most of its magnets, ordered alloys and semimetals, every crystal of over 24 atoms, and those with Pr, Nd or a noble gas.", "properties": {"valence offset": {"bar": "missed, with a mean error in a change of 0.92 eV, against a bar of 0.35 and 1.76 for predicting no change", "least_change_taken_as_resolved": "0.95 eV"}, "conduction offset": {"bar": "missed, with a mean error in a change of 0.70 eV, against a bar of 0.35 and 1.42 for predicting no change", "least_change_taken_as_resolved": "0.95 eV"}}}, "known_limit": "Our DFT code often warns that a k-mesh, which is shifted off Γ, lacks the crystal's symmetry. For 107 bulk crystals with that warning, the HSE06 gaps were within 0.1 eV of VASP's. Its effect on the slabs is untested.", "warnings": ["Nothing tests how far the two crystals would react in time, or whether this interface could be grown. Other faces, endings or oxygen contents can give very different values."], "caution": "Some of these results are doubtful; see the notes after them.", "substrate": {"formula": "LaNbO4", "space_group": "C2/c", "lattice_lengths_A": [7.321, 11.467, 5.193], "face": "(22-1)", "cells_in_the_ending": 1, "outer_planes_before_relaxing": "O, O₃ at 1.1 Å, La₂Nb₂ at 1.7 Å, O₃ at 2.3 Å (the cut goes through a plane of O₂, and leaves it partly filled, with O)", "on_the_relaxed_bare_face": "each element's outermost atom lies at a depth of 0.0 Å for O, 1.6 Å for Nb and 1.7 Å for La", "hse06_gap_eV": 5.26, "r2scan_rvv10_gap_without_spin_orbit_coupling_eV": 4.21, "spin_orbit_coupling_included": true, "bare_ionisation_energy_eV": 7.67, "bare_electron_affinity_eV": 2.41}, "film": {"formula": "PbI2", "space_group": "P6_3mc", "lattice_lengths_A": [4.57, 4.57, 14.122], "face": "(0001)", "cells_in_the_ending": 1, "outer_planes_before_relaxing": "I, Pb at 1.9 Å", "on_the_relaxed_bare_face": "each element's outermost atom lies at a depth of 0.0 Å for I and 1.9 Å for Pb", "note": "The lattice lengths are the unstrained crystal's, and the bare levels the strained film's.", "hse06_gap_eV": 2.05, "r2scan_rvv10_gap_without_spin_orbit_coupling_eV": 2.59, "spin_orbit_coupling_included": true, "bare_ionisation_energy_eV": 6.46, "bare_electron_affinity_eV": 4.41}, "fit": "6 cells of PbI₂(0001) on 2 of LaNbO₄(22-1), with [1-100] along [102], in 107.1 Å² and 216 atoms; the film is strained by +1.2% and −2.4% in the plane and +0.7% along its normal", "values": {"valence_offset_eV": 1.37, "conduction_offset_eV": -1.84, "work_of_separation_J_per_m2": 0.4, "shortest_distance_across_A": 2.22, "interface_dipole_eV": 0.15, "alignment": "straddling (type I), with the lower conduction edge in PbI₂ and the higher valence edge in PbI₂"}, "standard_errors": {}, "definitions": {"valence_offset_eV": "The film's valence edge less the substrate's.", "conduction_offset_eV": "The film's conduction edge less the substrate's.", "work_of_separation_J_per_m2": "The energy to part the interface into two relaxed slabs, with the film still strained.", "shortest_distance_across_A": "The shortest distance between an atom of the substrate and one of the film.", "interface_dipole_eV": "How far joining raises the film's levels against the substrate's, from where a common vacuum level puts them."}, "search": ["the learned potential PET-MAD, with D3's dispersion, relaxed 32 placings, and has a work of separation of 0.37 J/m² for this one", "LaNbO₄ ends, before relaxing and in one cell of its face, in O, O₃ at 1.1 Å, La₂Nb₂ at 1.7 Å, O₃ at 2.3 Å (the cut goes through a plane of O₂, and leaves it partly filled, with O)", "PbI₂ ends, before relaxing and in one cell of its face, in I, Pb at 1.9 Å", "this PbI₂ is the 4H polytype, with four planes of anions to a repeat"], "other_endings": [], "bonding": "shortest distance across 2.22 Å (Pb–O, the film's atom first); contacts within 1.17 times their covalent radii and 0.7 Å of both atoms' shortest: Pb–O 0.9 per nm² at 2.22 Å, I–La 3.7 per nm² at 3.45–3.82 Å", "structure": {"cell_A": [[-0.288, 7.874, 0.0], [-13.605, 0.0, 0.0], [0.0, 0.0, 60.48]], "symbols": "O O O O Nb La La Nb O O O O O O O O Nb La La Nb O O O O O O O O Nb La La Nb O O O O O O O O Nb La La Nb O O O O O O O O Nb La La Nb O O O O O O O O Nb La La Nb O O O O O O O O Nb La La Nb O O O O O O O O Nb La La Nb O O O O O O O O Nb La La Nb O O O O O O O O Nb La La Nb O O O O O O O O Nb La La Nb O O O O O O O O Nb La La Nb O O O O I Pb I I Pb I I Pb I I Pb I I Pb I I Pb I I Pb I I Pb I I Pb I I Pb I I Pb I I Pb I I Pb I I Pb I I Pb I I Pb I I Pb I I Pb I I Pb I I Pb I I Pb I I Pb I I Pb I I Pb I", "substrate_atoms": 144, "positions_from_the_learned_potential_A": [[-4.93, 7.77, 7.43], [-6.51, 2.49, 8.34], [-1.95, 0.4, 8.51], [-2.26, 3.75, 8.66], [-1.34, 2.11, 9.03], [-4.64, 3.86, 9.12], [-1.35, 6.08, 9.15], [-4.56, 7.87, 9.12], [-3.71, 6.15, 9.52], [-3.88, 1.81, 9.79], [-6.31, 7.46, 9.82], [-6.63, 4.46, 10.42], [-1.11, 1.82, 10.86], [-1.77, 6.43, 11.4], [-4.07, 4.32, 11.45], [-4.3, 7.76, 11.78], [-3.5, 6.07, 12.03], [-6.5, 0.21, 12.12], [-3.1, 2.14, 12.21], [-6.43, 4.14, 12.25], [-5.61, 2.46, 12.63], [-5.85, 5.86, 12.83], [-1.36, 3.86, 12.85], [-1.67, 0.62, 13.55], [-3.27, 5.84, 13.84], [-3.59, 2.64, 14.53], [-5.88, 0.58, 14.55], [-6.15, 4.03, 14.78], [-5.32, 2.33, 15.1], [-1.83, 4.3, 15.21], [-5.22, 6.27, 15.26], [-1.44, 0.37, 15.37], [-0.9, 6.55, 15.69], [-0.88, 2.12, 15.92], [-3.17, 0.06, 15.93], [-3.78, 4.73, 16.63], [-5.09, 2.08, 16.92], [-5.7, 6.76, 17.61], [-1.19, 4.69, 17.63], [-1.17, 0.27, 17.86], [-0.64, 6.44, 18.18], [-3.66, 0.54, 18.29], [-0.24, 2.51, 18.34], [-3.55, 4.49, 18.45], [-2.73, 2.79, 18.77], [-3.0, 6.24, 19.0], [-5.29, 4.17, 19.02], [-5.61, 0.97, 19.71], [-0.4, 6.2, 20.0], [-0.72, 2.96, 20.7], [-3.02, 0.95, 20.71], [-3.27, 4.36, 20.91], [-2.46, 2.68, 21.3], [-5.77, 4.66, 21.34], [-2.38, 6.63, 21.43], [-5.37, 0.74, 21.52], [-4.87, 6.92, 21.78], [-4.81, 2.49, 22.09], [-0.3, 0.4, 22.11], [-0.94, 5.02, 22.64], [-2.26, 2.36, 23.12], [-2.86, 7.22, 23.73], [-5.02, 4.98, 23.69], [-5.11, 0.68, 24.06], [-4.62, 6.78, 24.38], [-0.75, 0.77, 24.4], [-4.23, 2.96, 24.49], [-0.72, 4.73, 24.46], [-6.64, 3.08, 24.83], [-6.89, 6.47, 24.95], [-2.37, 4.37, 25.08], [-4.25, 6.63, 26.07], [-11.73, 7.77, 7.43], [-13.31, 2.49, 8.34], [-8.76, 0.4, 8.51], [-9.07, 3.75, 8.66], [-8.14, 2.11, 9.03], [-11.44, 3.86, 9.12], [-8.16, 6.08, 9.15], [-11.37, 7.87, 9.12], [-10.51, 6.15, 9.52], [-10.69, 1.81, 9.79], [-13.11, 7.46, 9.82], [-13.43, 4.46, 10.42], [-7.91, 1.82, 10.86], [-8.57, 6.43, 11.4], [-10.87, 4.32, 11.45], [-11.1, 7.76, 11.78], [-10.31, 6.07, 12.03], [-13.3, 0.21, 12.12], [-9.91, 2.14, 12.21], [-13.24, 4.14, 12.25], [-12.41, 2.46, 12.63], [-12.66, 5.86, 12.83], [-8.16, 3.86, 12.85], [-8.47, 0.62, 13.55], [-10.07, 5.84, 13.84], [-10.39, 2.64, 14.53], [-12.68, 0.58, 14.55], [-12.95, 4.03, 14.78], [-12.13, 2.33, 15.1], [-8.64, 4.3, 15.21], [-12.02, 6.27, 15.26], [-8.24, 0.37, 15.37], [-7.7, 6.55, 15.69], [-7.69, 2.12, 15.92], [-9.97, 0.06, 15.93], [-10.59, 4.73, 16.63], [-11.89, 2.08, 16.92], [-12.51, 6.76, 17.61], [-7.99, 4.69, 17.63], [-7.97, 0.27, 17.86], [-7.44, 6.44, 18.18], [-10.46, 0.54, 18.29], [-7.04, 2.51, 18.34], [-10.35, 4.49, 18.45], [-9.53, 2.79, 18.77], [-9.8, 6.24, 19.0], [-12.09, 4.17, 19.02], [-12.41, 0.97, 19.71], [-7.21, 6.2, 20.0], [-7.54, 2.94, 20.7], [-9.82, 0.94, 20.73], [-10.07, 4.37, 20.91], [-9.26, 2.68, 21.31], [-12.56, 4.67, 21.33], [-9.17, 6.63, 21.45], [-12.17, 0.75, 21.53], [-11.66, 6.93, 21.84], [-11.6, 2.51, 22.09], [-7.1, 0.38, 22.14], [-7.78, 5.0, 22.68], [-9.07, 2.36, 23.14], [-9.69, 7.22, 23.8], [-11.78, 5.03, 23.76], [-11.96, 0.68, 23.98], [-11.45, 6.84, 24.37], [-7.47, 0.79, 24.44], [-11.01, 2.97, 24.5], [-7.54, 4.74, 24.51], [-13.42, 3.08, 24.77], [-13.7, 6.44, 24.99], [-9.19, 4.42, 25.18], [-11.2, 7.01, 26.16], [-2.71, 7.56, 53.05], [-4.97, 6.24, 51.15], [-2.69, 4.93, 49.26], [-4.94, 6.25, 45.93], [-2.7, 7.57, 44.03], [-2.56, 4.95, 42.13], [-2.68, 7.57, 38.82], [-4.92, 6.25, 36.92], [-2.64, 4.93, 35.02], [-4.95, 6.33, 31.83], [-2.62, 7.47, 29.97], [-2.45, 4.86, 28.22], [-7.25, 7.56, 53.05], [-9.5, 6.24, 51.15], [-7.23, 4.93, 49.26], [-9.48, 6.25, 45.93], [-7.23, 7.57, 44.03], [-7.1, 4.95, 42.13], [-7.21, 7.57, 38.82], [-9.46, 6.25, 36.92], [-7.18, 4.93, 35.02], [-9.55, 6.34, 31.34], [-7.08, 7.54, 29.82], [-6.86, 4.92, 28.04], [-4.84, 3.62, 53.05], [-7.09, 2.31, 51.15], [-4.82, 0.99, 49.26], [-7.07, 2.31, 45.93], [-4.82, 3.63, 44.03], [-4.69, 1.01, 42.13], [-4.8, 3.63, 38.82], [-7.05, 2.31, 36.92], [-4.77, 0.99, 35.02], [-7.03, 2.23, 31.79], [-4.71, 3.61, 30.05], [-4.57, 1.25, 27.96], [-11.78, 7.56, 53.05], [-0.43, 6.24, 51.15], [-11.76, 4.93, 49.26], [-0.41, 6.25, 45.93], [-11.77, 7.57, 44.03], [-11.63, 4.95, 42.13], [-11.75, 7.57, 38.82], [-0.39, 6.25, 36.92], [-11.71, 4.93, 35.02], [-13.72, 6.33, 31.48], [-11.53, 7.26, 28.36], [-11.64, 4.17, 27.83], [-9.37, 3.62, 53.05], [-11.62, 2.31, 51.15], [-9.35, 0.99, 49.26], [-11.6, 2.31, 45.93], [-9.35, 3.63, 44.03], [-9.22, 1.01, 42.13], [-9.33, 3.63, 38.82], [-11.58, 2.31, 36.92], [-9.3, 0.99, 35.02], [-11.42, 2.03, 31.53], [-9.23, 3.58, 29.96], [-8.74, 1.26, 27.6], [-0.3, 3.62, 53.05], [-2.55, 2.31, 51.15], [-0.28, 0.99, 49.26], [-2.53, 2.31, 45.93], [-0.28, 3.63, 44.03], [-0.15, 1.01, 42.13], [-0.27, 3.63, 38.82], [-2.51, 2.31, 36.92], [-0.23, 0.99, 35.02], [-2.48, 2.22, 31.91], [-0.22, 3.53, 30.15], [-0.37, 1.0, 27.81]], "relaxed_positions_A": [[-4.93, 7.77, 7.43], [-6.51, 2.49, 8.34], [-1.95, 0.4, 8.51], [-2.26, 3.75, 8.66], [-1.34, 2.11, 9.03], [-4.64, 3.86, 9.12], [-1.35, 6.08, 9.15], [-4.56, 7.87, 9.12], [-3.71, 6.15, 9.52], [-3.88, 1.81, 9.79], [-6.31, 7.46, 9.82], [-6.63, 4.46, 10.42], [-1.11, 1.82, 10.86], [-1.77, 6.43, 11.4], [-4.07, 4.32, 11.45], [-4.3, 7.76, 11.78], [-3.5, 6.07, 12.03], [-6.5, 0.21, 12.12], [-3.1, 2.14, 12.21], [-6.43, 4.14, 12.25], [-5.61, 2.46, 12.63], [-5.85, 5.86, 12.83], [-1.36, 3.86, 12.85], [-1.67, 0.62, 13.55], [-3.27, 5.84, 13.84], [-3.59, 2.64, 14.53], [-5.88, 0.58, 14.55], [-6.15, 4.03, 14.78], [-5.32, 2.33, 15.1], [-1.83, 4.3, 15.21], [-5.22, 6.27, 15.26], [-1.44, 0.37, 15.37], [-0.9, 6.55, 15.69], [-0.88, 2.12, 15.92], [-3.17, 0.06, 15.93], [-3.78, 4.73, 16.63], [-5.09, 2.08, 16.92], [-5.7, 6.76, 17.61], [-1.19, 4.69, 17.63], [-1.17, 0.27, 17.86], [-0.64, 6.44, 18.18], [-3.66, 0.54, 18.29], [-0.24, 2.51, 18.34], [-3.55, 4.49, 18.45], [-2.73, 2.79, 18.77], [-3.0, 6.24, 19.0], [-5.29, 4.17, 19.02], [-5.61, 0.97, 19.71], [-0.4, 6.2, 20.0], [-0.71, 2.94, 20.71], [-3.03, 0.95, 20.73], [-3.27, 4.36, 20.93], [-2.44, 2.67, 21.31], [-5.77, 4.65, 21.35], [-2.38, 6.62, 21.44], [-5.36, 0.73, 21.52], [-4.86, 6.91, 21.78], [-4.8, 2.48, 22.11], [-0.3, 0.4, 22.11], [-0.96, 5.0, 22.65], [-2.25, 2.37, 23.14], [-2.85, 7.2, 23.77], [-5.03, 4.97, 23.71], [-5.1, 0.67, 24.09], [-4.61, 6.76, 24.43], [-0.74, 0.75, 24.41], [-4.24, 2.95, 24.49], [-0.74, 4.72, 24.48], [-6.65, 3.07, 24.87], [-6.89, 6.45, 24.97], [-2.38, 4.36, 25.13], [-4.27, 6.62, 26.12], [-11.73, 7.77, 7.43], [-13.31, 2.49, 8.34], [-8.76, 0.4, 8.51], [-9.07, 3.75, 8.66], [-8.14, 2.11, 9.03], [-11.44, 3.86, 9.12], [-8.16, 6.08, 9.15], [-11.37, 7.87, 9.12], [-10.51, 6.15, 9.52], [-10.69, 1.81, 9.79], [-13.11, 7.46, 9.82], [-13.43, 4.46, 10.42], [-7.91, 1.82, 10.86], [-8.57, 6.43, 11.4], [-10.87, 4.32, 11.45], [-11.1, 7.76, 11.78], [-10.31, 6.07, 12.03], [-13.3, 0.21, 12.12], [-9.91, 2.14, 12.21], [-13.24, 4.14, 12.25], [-12.41, 2.46, 12.63], [-12.66, 5.86, 12.83], [-8.16, 3.86, 12.85], [-8.47, 0.62, 13.55], [-10.07, 5.84, 13.84], [-10.39, 2.64, 14.53], [-12.68, 0.58, 14.55], [-12.95, 4.03, 14.78], [-12.13, 2.33, 15.1], [-8.64, 4.3, 15.21], [-12.02, 6.27, 15.26], [-8.24, 0.37, 15.37], [-7.7, 6.55, 15.69], [-7.69, 2.12, 15.92], [-9.97, 0.06, 15.93], [-10.59, 4.73, 16.63], [-11.89, 2.08, 16.92], [-12.51, 6.76, 17.61], [-7.99, 4.69, 17.63], [-7.97, 0.27, 17.86], [-7.44, 6.44, 18.18], [-10.46, 0.54, 18.29], [-7.04, 2.51, 18.34], [-10.35, 4.49, 18.45], [-9.53, 2.79, 18.77], [-9.8, 6.24, 19.0], [-12.09, 4.17, 19.02], [-12.41, 0.97, 19.71], [-7.21, 6.2, 20.0], [-7.52, 2.93, 20.72], [-9.83, 0.95, 20.74], [-10.07, 4.37, 20.93], [-9.25, 2.68, 21.32], [-12.56, 4.66, 21.34], [-9.17, 6.62, 21.45], [-12.16, 0.75, 21.53], [-11.66, 6.92, 21.85], [-11.6, 2.5, 22.1], [-7.09, 0.39, 22.14], [-7.8, 4.98, 22.68], [-9.05, 2.37, 23.16], [-9.68, 7.22, 23.83], [-11.79, 5.03, 23.77], [-11.94, 0.67, 24.0], [-11.43, 6.83, 24.39], [-7.46, 0.78, 24.44], [-11.01, 2.97, 24.49], [-7.55, 4.73, 24.51], [-13.42, 3.07, 24.81], [-13.7, 6.42, 25.02], [-9.21, 4.44, 25.19], [-11.19, 6.99, 26.18], [-2.7, 7.54, 53.08], [-4.95, 6.22, 51.18], [-2.68, 4.91, 49.28], [-4.93, 6.23, 45.95], [-2.68, 7.55, 44.05], [-2.55, 4.93, 42.16], [-2.66, 7.55, 38.84], [-4.91, 6.23, 36.94], [-2.63, 4.91, 35.04], [-4.96, 6.35, 31.83], [-2.6, 7.47, 29.97], [-2.41, 4.88, 28.24], [-7.24, 7.54, 53.08], [-9.49, 6.22, 51.18], [-7.22, 4.91, 49.28], [-9.47, 6.23, 45.95], [-7.22, 7.55, 44.05], [-7.09, 4.93, 42.16], [-7.2, 7.55, 38.84], [-9.45, 6.23, 36.94], [-7.17, 4.91, 35.04], [-9.54, 6.36, 31.35], [-7.07, 7.56, 29.83], [-6.88, 4.94, 28.06], [-4.82, 3.6, 53.08], [-7.08, 2.29, 51.18], [-4.8, 0.97, 49.28], [-7.06, 2.3, 45.95], [-4.81, 3.61, 44.05], [-4.68, 0.99, 42.16], [-4.79, 3.61, 38.84], [-7.04, 2.29, 36.94], [-4.75, 0.98, 35.04], [-7.01, 2.24, 31.83], [-4.7, 3.63, 30.03], [-4.54, 1.29, 27.92], [-11.77, 7.54, 53.08], [-0.42, 6.22, 51.18], [-11.75, 4.91, 49.28], [-0.4, 6.23, 45.95], [-11.75, 7.55, 44.05], [-11.62, 4.93, 42.16], [-11.73, 7.55, 38.84], [-0.38, 6.23, 36.94], [-11.7, 4.91, 35.04], [-13.74, 6.35, 31.52], [-11.52, 7.25, 28.37], [-11.63, 4.17, 27.84], [-9.36, 3.6, 53.08], [-11.61, 2.29, 51.18], [-9.34, 0.97, 49.28], [-11.59, 2.3, 45.95], [-9.34, 3.61, 44.05], [-9.21, 0.99, 42.16], [-9.32, 3.61, 38.84], [-11.57, 2.29, 36.94], [-9.29, 0.98, 35.04], [-11.4, 2.06, 31.6], [-9.23, 3.58, 29.99], [-8.76, 1.27, 27.6], [-0.29, 3.6, 53.08], [-2.54, 2.29, 51.18], [-0.27, 0.97, 49.28], [-2.52, 2.3, 45.95], [-0.27, 3.61, 44.05], [-0.14, 0.99, 42.16], [-0.25, 3.61, 38.84], [-2.5, 2.29, 36.94], [-0.22, 0.98, 35.04], [-2.48, 2.23, 31.92], [-0.2, 3.54, 30.17], [-0.35, 0.99, 27.82]], "largest_force_eV_per_A": 0.073}, "notes_on_the_results": {"warnings": ["LaNbO₄'s bare levels, and so the dipole, are those of its partly filled plane, and may be far from a real surface's. So may the line-up, where the crystals hardly bond.", "The joined cell has rearranged, moving an atom of Pb in PbI₂ by 1.5 Å, and another search could end elsewhere.", "The comparison with measurements had no search of the whole zone, and took every spin–orbit shift from r²SCAN, so it doesn't test how the edges of PbI₂ are found here."]}, "run_times": ["structure search with the learned potential PET-MAD and D3 (216 atoms): 370 s on 16 vCPUs (AMD EPYC).", "r²SCAN+rVV10 potentials and edges of a bulk crystal in our DFT code, 2 runs (6 to 12 atoms): 5 to 7 s each on 16 vCPUs (AMD EPYC).", "HSE06 band edges of a bulk crystal in our DFT code, 2 runs (6 to 12 atoms): 16 to 18 s each on 16 vCPUs (AMD EPYC, Intel Xeon).", "r²SCAN+rVV10 relaxation of a slab in our DFT code, 3 runs (72 to 216 atoms): 37 to 1,135 s each on 16 vCPUs (AMD EPYC, Intel Xeon).", "r²SCAN+rVV10 single point of a slab in our DFT code (216 atoms): 325 s on 60 vCPUs (Intel Xeon).", "r²SCAN+rVV10 single point of a slab in our DFT code, 2 runs (72 to 144 atoms): 27 to 86 s each on 16 vCPUs (AMD EPYC).", "HSE06 band edges of LaNbO₄, at listed points and over the zone, in our DFT code (12 atoms): 19 s on 16 vCPUs (AMD EPYC).", "HSE06 band edges of PbI₂, at listed points and over the zone, in our DFT code (6 atoms): 19 s on 16 vCPUs (Intel Xeon).", "HSE06 band edges of PbI₂ over the zone, without and with spin–orbit coupling, each started from r²SCAN, in our DFT code (6 atoms): 486 s on 16 vCPUs (Intel Xeon)."]}